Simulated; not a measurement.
{"series": "The (0001) films of Pd2Si (Fe2P type) with both faces ending in Pd and Si that, as cut, lies 1.75 Å above the next layer, of Pd and Si", "what_changes": "the thickness", "about": "These values are gathered from the members' own records, and the series may have further members that aren't given here. A pair of members is compared in the methods that have both. The methods disagree on it if two put it in opposite orders, each by more than any stated margin, and it's otherwise too close to tell if one is within that margin. Signs are counted likewise. A percentage is null where the mean size is within the margin. Agreement between methods doesn't show that they're right.", "quantities": [{"quantity": "the ballistic conductance per area along [11-20], in 1/(fΩ m²)", "methods_and_checks": ["Plane-wave DFT in VASP, for perfect, free-standing cuts through the crystal, relaxed in r²SCAN in their shortest repeat, and scaled to each other method's lattice. PBEsol+SOC has spin–orbit coupling. Sizes are nominal. The ballistic conductance counts the open channels at 300 K, and isn't a resistivity. It hasn't been checked against measurements."], "members": [{"member": "0.19 nm, of Pd3Si2", "note": "In r²SCAN and PBEsol the chemical potential is over 0.05 eV from the self-consistent run's Fermi level, so that run's k-points or smearing may be too coarse, and the work function may be as far off.", "r²SCAN": 1.27, "PBEsol": 1.31, "RPBE": 1.29, "PBEsol+SOC": 1.26}, {"member": "0.55 nm, of Pd9Si5", "r²SCAN": 0.827, "PBEsol": 0.85, "RPBE": 0.808, "PBEsol+SOC": 0.775}, {"member": "0.90 nm, of Pd15Si8", "r²SCAN": 0.32, "PBEsol": 0.322, "RPBE": 0.317, "PBEsol+SOC": 0.323}, {"member": "1.25 nm, of Pd21Si11", "r²SCAN": 0.252, "PBEsol": 0.254, "RPBE": 0.249, "PBEsol+SOC": 0.254}], "agreement": {"margin": 0.01, "all methods": {"on_each_member's_sign": {"agree": 4, "disagree": 0}, "on_each_pair's_order": {"agree": 6, "disagree": 0}}, "PBEsol against r²SCAN": {"on_each_member's_sign": {"agree": 4, "disagree": 0}, "on_each_pair's_order": {"agree": 6, "disagree": 0}, "mean_difference": 0.0168, "mean_absolute_difference_as_percent_of_the_mean_size": 2.5, "mean_absolute_difference_in_changes_between_members_as_percent_of_their_mean_size": 3.8}, "RPBE against r²SCAN": {"on_each_member's_sign": {"agree": 4, "disagree": 0}, "on_each_pair's_order": {"agree": 6, "disagree": 0}, "mean_difference": -0.00125, "mean_absolute_difference_as_percent_of_the_mean_size": 1.7, "mean_absolute_difference_in_changes_between_members_as_percent_of_their_mean_size": 3.3}, "PBEsol+SOC against r²SCAN": {"on_each_member's_sign": {"agree": 4, "disagree": 0}, "on_each_pair's_order": {"agree": 6, "disagree": 0}, "mean_difference": -0.0142, "mean_absolute_difference_as_percent_of_the_mean_size": 2.5, "mean_absolute_difference_in_changes_between_members_as_percent_of_their_mean_size": 5.0}}}, {"quantity": "the ballistic conductance per area along [1-100], in 1/(fΩ m²)", "methods_and_checks": ["Plane-wave DFT in VASP, for perfect, free-standing cuts through the crystal, relaxed in r²SCAN in their shortest repeat, and scaled to each other method's lattice. PBEsol+SOC has spin–orbit coupling. Sizes are nominal. The ballistic conductance counts the open channels at 300 K, and isn't a resistivity. It hasn't been checked against measurements."], "members": [{"member": "0.19 nm, of Pd3Si2", "note": "In r²SCAN and PBEsol the chemical potential is over 0.05 eV from the self-consistent run's Fermi level, so that run's k-points or smearing may be too coarse, and the work function may be as far off.", "r²SCAN": 1.21, "PBEsol": 1.23, "RPBE": 1.22, "PBEsol+SOC": 1.19}, {"member": "0.55 nm, of Pd9Si5", "r²SCAN": 0.787, "PBEsol": 0.818, "RPBE": 0.771, "PBEsol+SOC": 0.746}, {"member": "0.90 nm, of Pd15Si8", "r²SCAN": 0.324, "PBEsol": 0.328, "RPBE": 0.319, "PBEsol+SOC": 0.328}, {"member": "1.25 nm, of Pd21Si11", "r²SCAN": 0.251, "PBEsol": 0.254, "RPBE": 0.249, "PBEsol+SOC": 0.256}], "agreement": {"margin": 0.01, "all methods": {"on_each_member's_sign": {"agree": 4, "disagree": 0}, "on_each_pair's_order": {"agree": 6, "disagree": 0}}, "PBEsol against r²SCAN": {"on_each_member's_sign": {"agree": 4, "disagree": 0}, "on_each_pair's_order": {"agree": 6, "disagree": 0}, "mean_difference": 0.0145, "mean_absolute_difference_as_percent_of_the_mean_size": 2.3, "mean_absolute_difference_in_changes_between_members_as_percent_of_their_mean_size": 3.0}, "RPBE against r²SCAN": {"on_each_member's_sign": {"agree": 4, "disagree": 0}, "on_each_pair's_order": {"agree": 6, "disagree": 0}, "mean_difference": -0.00325, "mean_absolute_difference_as_percent_of_the_mean_size": 1.3, "mean_absolute_difference_in_changes_between_members_as_percent_of_their_mean_size": 2.4}, "PBEsol+SOC against r²SCAN": {"on_each_member's_sign": {"agree": 4, "disagree": 0}, "on_each_pair's_order": {"agree": 6, "disagree": 0}, "mean_difference": -0.013, "mean_absolute_difference_as_percent_of_the_mean_size": 2.7, "mean_absolute_difference_in_changes_between_members_as_percent_of_their_mean_size": 4.9}}}, {"quantity": "the excess energy over the bulk and any surplus element, for the nominal surface, as a mean of both faces, in J/m²", "methods_and_checks": ["Plane-wave DFT in VASP, for perfect, free-standing cuts through the crystal, relaxed in r²SCAN in their shortest repeat, and scaled to each other method's lattice. PBEsol+SOC has spin–orbit coupling. Sizes are nominal. The ballistic conductance counts the open channels at 300 K, and isn't a resistivity. It hasn't been checked against measurements."], "members": [{"member": "0.19 nm, of Pd3Si2", "note": "In r²SCAN and PBEsol the chemical potential is over 0.05 eV from the self-consistent run's Fermi level, so that run's k-points or smearing may be too coarse, and the work function may be as far off.", "r²SCAN": 1.56, "PBEsol": 1.69, "RPBE": 1.19}, {"member": "0.55 nm, of Pd9Si5", "r²SCAN": 1.5, "PBEsol": 1.65, "RPBE": 1.15}, {"member": "0.90 nm, of Pd15Si8", "r²SCAN": 1.43, "PBEsol": 1.57, "RPBE": 1.08}, {"member": "1.25 nm, of Pd21Si11", "r²SCAN": 1.4, "PBEsol": 1.54, "RPBE": 1.04}], "agreement": {"margin": 0.03, "all methods": {"on_each_member's_sign": {"agree": 4, "disagree": 0}, "on_each_pair's_order": {"agree": 5, "disagree": 0, "too_close_to_tell": 1}}, "PBEsol against r²SCAN": {"on_each_member's_sign": {"agree": 4, "disagree": 0}, "on_each_pair's_order": {"agree": 5, "disagree": 0, "too_close_to_tell": 1}, "mean_difference": 0.14, "mean_absolute_difference_as_percent_of_the_mean_size": 9.5, "mean_absolute_difference_in_changes_between_members_as_percent_of_their_mean_size": 10.9}, "RPBE against r²SCAN": {"on_each_member's_sign": {"agree": 4, "disagree": 0}, "on_each_pair's_order": {"agree": 5, "disagree": 0, "too_close_to_tell": 1}, "mean_difference": -0.357, "mean_absolute_difference_as_percent_of_the_mean_size": 24.3, "mean_absolute_difference_in_changes_between_members_as_percent_of_their_mean_size": 12.7}}}]}